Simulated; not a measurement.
{"film": "amorphous InGaZnO₄ of low density (5.24 g/cm³)", "defect": "one added Cl", "series": "Added Cl atoms in amorphous InGaZnO₄ of low density (5.24 g/cm³), from site to site", "method": "Plane-wave PAW DFT in our DFT code, at the one k-point (¼, ¼, ¼) and at the film's own fixed lattice. r²SCAN found the structures, with the middle of a smooth cutoff at 330 eV in the searches and then at 540 eV. HSE06, DD-PBE0 and HISS are single points at those structures, at 510 eV. DD-PBE0 has 1/ε∞ = 0.307 of exact exchange, by the film's calculated ε∞, and HISS is a double range-separated hybrid. An even number of electrons was relaxed without spin, and then tested for a lower magnetic state in r²SCAN, but not in the hybrids. \"HSE06, relaxed\" is no single point, but has each structure converged again in HSE06. At each charge DFT relaxed starting structures about the site. Where a first round of those gave a form of the wanted sort, with an even number of electrons, a learned potential proposed more. The lowest form of that sort was taken, which needn't be the lowest in the cell. Where hops were searched, it then settled, step by step, into any lower minimum that it reaches with its charge kept, either over less than 0.2 eV or, if that minimum is no hop away, by a way no higher than its lowest hop. The film wasn't annealed about it. Only the ion Cl⁻ was searched, between the film's atoms or in the place of an O that it pushes out. The first starts lay within about 3.5 Å of the chosen O, and were followed wherever they relaxed to. A hop moves the defect by over 1.5 Å, or changes which anions are bonded to each other. It keeps its charge all the way, and in r²SCAN has a barrier back of at least 0.15 eV. Ways on which the charge leaves for a band weren't aimed at, and don't count. A move of under 2.5 Å counts only if the ion both loses a metal and gains one. Changing places with an O was hardly searched. A hop may only cross the void that it's in, and leaving that can take several times as much, so the lowest doesn't show how mobile it is. A hop's barrier is r²SCAN's highest saddle over the start, with no zero-point energy or correction for images. Where it has several, those within 0.1 eV of that one were tested too, and some lower ones, as where its prefactor is large. Its rate adds the waiting time over any of them that lengthens the wait by a quarter or more in some method. An untested one may still be the slowest. A rate is along that one way, and counts no time in any minimum but the start. A hop's end may fall further. A single hop may be undone, so these aren't the activation energies of diffusion. Climbing-image nudged elastic bands (NEBs) ran towards the likeliest neighbouring minima. A saddle was sought at each hump, and any that converged was relaxed down both sides, until saddles, or NEBs with no hump, joined the two ends, or a few rounds had run. The lowest hops found are given, with each sort of end in turn. Rates are from harmonic transition-state theory with quantum modes and no thermal expansion, times Skodje and Truhlar's tunnelling factor for a parabolic barrier. A prefactor is one saddle's rate divided by exp(−barrier/kT), so it includes the zero-point energy, which the barrier leaves out. Every method's rate has r²SCAN's prefactor, in which any other mode within 15 cm⁻¹ of zero counts as 15. The modes are the whole cell's, at the lower cutoff. Structures and charges are r²SCAN's. A way that was still unjoined after a few rounds of NEBs was dropped, unless those put it under every joined hop, in which case more were run. In, Ga and Zn count as bonded to O, F or N within 2.65, 2.35 and 2.5 Å, and to Cl within 0.35 more. Two anions are bonded within 2.1 Å, or 2.3 with Cl. A metal's count of O leaves out an added O₂. Its bond to O is broken or made if it passes that length by 0.15 Å on both sides.", "film's_making": "The film is modelled by 8 cubic, periodic and stoichiometric cells of 168 atoms, with no surface and no hydrogen of their own. A learned potential cooled each from a melt, at 10 K/ps from 1,900 to 700 K, in a swollen box that it then released, which left it less dense, with wider voids. r²SCAN relaxed the cells to zero pressure, though a cube keeps a shear stress of about 1 GPa, and aged them: it put a vacancy (neutral, and +2) or a proton at each O, or a hydride beside each metal atom, relaxed, undid that and relaxed again, and kept any form that was over 0.04 eV lower with no O–O or metal–metal bond. A wider search can still find lower ones. A sputtered or ALD film isn't made so, and its structure may differ.", "known_errors": "At 14 sites of seven such defects in two compositions, r²SCAN's search was repeated with about twice the starts and paths. Two, of F and Cl in an O's place, found lower starts and hadn't ended. Of the others' 14 lowest barriers, eight stayed within 0.05 eV, and six fell, by 3 to 23%, so a lower hop is often missed. Converged again in cells four times as large, in r²SCAN at the lower cutoff, 13 barriers moved by 0.06 eV (root mean square; 4% of their mean), and one of them by about 20%. Another, which moves 26 atoms, didn't converge there. At the same structures, 94 r²SCAN barriers, none of them O₂'s, differed in VASP by 0.05 eV (root mean square; 4% of their mean), and the oxide ion's by 9%. Against the RPA at the same structures, 131 barriers of F, Cl, N₂ and the oxide ion differed by 8% in r²SCAN, 4% in HSE06, 5% in DD-PBE0 and 14% in HISS (root mean squares, over their mean of 1.3 eV). These defects' prefactors weren't tested, and nor was the harmonic approximation.", "lab_check": "We know of no measured barrier or rate that is surely this defect's, so these values are unchecked.", "cell": {"atoms": "In24 Ga24 Zn24 O96", "side_Å": 13.49, "film's_density_g/cm³": 5.24}, "site": "cell 6, site 159, an O that was chosen at random, apart from its cell's others", "charges": [{"charge": "−1", "start": {"it_is": "a chloride ion", "its_anions": [{"atom": "Cl", "its_metals_(and_how_many_O_each_has)": "Zn at 2.31 Å (3 O), Zn at 2.53 Å (3 O)", "Bader_charge_e": -0.67}]}, "search": "21 relaxations at neighbouring places, 19 NEBs and 15 saddles, some of which may be the same", "hops": [{"hop": "Cl moves to another place", "its_move_Å": 2.3, "its_metals": {"kept": "none", "lost": "Zn2", "gained": "Zn"}, "saddles_on_the_way": 1, "film's_change": {"furthest_move": "Cl by 2.30 Å", "move_over_0.5_Å": "1 Cl and 3 Zn", "bonds_broken": "1 In–O", "bonds_made": "1 In–O and 2 Zn–O"}, "saddle": {"its_unstable_mode_moves_most": "Cl", "its_anions": [{"atom": "Cl", "its_metals_(and_how_many_O_each_has)": "Zn at 2.45 Å (3 O), Zn at 2.76 Å (3 O)", "Bader_charge_e": -0.69}], "atoms_within_3.5_Å_of_the_moving_Cl_xyz": "Cl 0.00 0.00 0.00; Zn -1.34 0.83 1.88; Zn 1.58 -2.21 -0.49; O 2.28 2.06 0.61; O -1.66 -0.89 2.52; O -0.13 -3.20 -0.38; O 2.01 -0.85 2.54; O -1.90 -1.41 -2.52; O 0.18 1.05 3.30", "imaginary_wavenumber_cm⁻¹": 77}, "end": {"it_is": "a chloride ion", "its_anions": [{"atom": "Cl", "its_metals_(and_how_many_O_each_has)": "Zn at 2.20 Å (3 O)", "Bader_charge_e": -0.67}]}, "end_over_the_start_eV": {"r²SCAN": 0.34, "HSE06": 0.32, "DD-PBE0": 0.31, "HISS": 0.36, "HSE06, relaxed": 0.3}, "barrier_eV": {"r²SCAN": 0.54, "HSE06": 0.52, "DD-PBE0": 0.54, "HISS": 0.64, "HSE06, relaxed": 0.52}, "barrier's_range_across_methods": {"eV": 0.13, "percent_of_their_mean": 23}, "zero-point_change_eV": -0.05, "rates": {"100 °C": {"prefactor_THz": 5.6, "log10_of_the_rate_per_second": {"r²SCAN": 5.5, "HSE06": 5.8, "DD-PBE0": 5.4, "HISS": 4.1, "HSE06, relaxed": 5.7}, "range_in_decades": 1.7}, "250 °C": {"prefactor_THz": 4.4, "log10_of_the_rate_per_second": {"r²SCAN": 7.5, "HSE06": 7.7, "DD-PBE0": 7.4, "HISS": 6.5, "HSE06, relaxed": 7.6}, "range_in_decades": 1.2}, "400 °C": {"prefactor_THz": 3.9, "log10_of_the_rate_per_second": {"r²SCAN": 8.6, "HSE06": 8.7, "DD-PBE0": 8.5, "HISS": 7.8, "HSE06, relaxed": 8.7}, "range_in_decades": 0.9}}}, {"hop": "Cl moves to another place", "its_move_Å": 4.17, "its_metals": {"kept": "none", "lost": "Zn2", "gained": "Ga"}, "saddles_on_the_way": 1, "film's_change": {"furthest_move": "Cl by 4.17 Å", "move_over_0.5_Å": "1 Cl and 2 Zn", "bonds_made": "2 Zn–O"}, "saddle": {"its_unstable_mode_moves_most": "Cl", "its_anions": [{"atom": "Cl", "its_metals_(and_how_many_O_each_has)": "Ga at 2.39 Å (4 O)", "Bader_charge_e": -0.68}], "atoms_within_3.5_Å_of_the_moving_Cl_xyz": "Cl 0.00 0.00 0.00; Ga -1.22 -0.11 -2.06; Ga 1.31 -2.40 0.74; O 0.82 -1.65 2.30; O -0.93 1.71 -2.26; O 0.03 -1.42 -2.67; O -2.76 -0.82 -1.17; O -0.05 -3.15 -0.32; Zn -2.34 -2.58 -0.31", "imaginary_wavenumber_cm⁻¹": 45}, "end": {"it_is": "a chloride ion", "its_anions": [{"atom": "Cl", "its_metals_(and_how_many_O_each_has)": "Ga at 2.28 Å (4 O)", "Bader_charge_e": -0.67}]}, "end_over_the_start_eV": {"r²SCAN": 0.77, "HSE06": 0.75, "DD-PBE0": 0.76, "HISS": 0.81, "HSE06, relaxed": 0.72}, "barrier_eV": {"r²SCAN": 1.05, "HSE06": 1.04, "DD-PBE0": 1.08, "HISS": 1.19, "HSE06, relaxed": 1.02}, "barrier's_range_across_methods": {"eV": 0.17, "percent_of_their_mean": 16}, "zero-point_change_eV": -0.03, "rates": {"100 °C": {"prefactor_THz": 2.8, "log10_of_the_rate_per_second": {"r²SCAN": -1.8, "HSE06": -1.5, "DD-PBE0": -2.1, "HISS": -3.6, "HSE06, relaxed": -1.3}, "range_in_decades": 2.3}, "250 °C": {"prefactor_THz": 2.5, "log10_of_the_rate_per_second": {"r²SCAN": 2.2, "HSE06": 2.4, "DD-PBE0": 2.0, "HISS": 1.0, "HSE06, relaxed": 2.6}, "range_in_decades": 1.6}, "400 °C": {"prefactor_THz": 2.3, "log10_of_the_rate_per_second": {"r²SCAN": 4.5, "HSE06": 4.6, "DD-PBE0": 4.3, "HISS": 3.5, "HSE06, relaxed": 4.8}, "range_in_decades": 1.3}}}]}], "note_on_the_runs": "A run of rough relaxations has up to four, with the time of all and the steps of the longest.", "run_times": ["rough r²SCAN relaxations of a search, in our DFT code, 6 runs (169 atoms): 220 to 2,200 s each on 4 vCPUs (AMD EPYC, Intel Xeon).", "rough r²SCAN bands, with their saddles and descents, in our DFT code, 19 runs (169 atoms): 358 to 10,741 s each on 4 vCPUs (AMD EPYC, Intel Xeon).", "r²SCAN saddle search and single point, in our DFT code, 2 runs (169 atoms): 290 to 423 s each on 8 vCPUs (Intel Xeon).", "single points in HSE06, DD-PBE0, HISS, with the search for lower states, in our DFT code, 4 runs (169 atoms): 42 to 90 s each on one H100.", "HSE06 saddle search and single point, in our DFT code, 2 runs (169 atoms): 34 s each on one H100.", "r²SCAN relaxation and single point, in our DFT code, 2 runs (169 atoms): 212 to 465 s each on 8 vCPUs (AMD EPYC, Intel Xeon).", "HSE06 relaxation and single point, in our DFT code, 2 runs (169 atoms): 24 to 25 s each on one H100.", "the whole cell's rough r²SCAN force constants, by finite differences, in our DFT code, 3 runs (169 atoms): 216 to 282 s each on one H100."]}